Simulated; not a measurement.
{"material": "P6/mmm YB₂(11-20) on P2₁/c La₂Si₂O₇(011)", "family": "metals on semiconductors and insulators", "design": {"substrate": "La2Si2O7", "film": "YB2", "fit": 1}, "method": "One abrupt interface between two stoichiometric slabs in vacuum, at 0 K, with the film strained to the substrate. Indices are on the axes of each space group's standard setting. Each crystal was relaxed beforehand in r²SCAN+rVV10 in VASP. The learned potential PET-MAD ranked its faces and endings, and with D3 chose the arrangement, and but for magnetic metals and some other magnets set the film's thinning and inner displacements and each slab's far face, which DFT holds as they are. r²SCAN+rVV10 in our DFT code (PAW, 480 eV, dipole correction) relaxed up to 6 Å on each side of the interface, and the same atoms of each slab alone, for up to three pairs of endings. The values are those of the pair with the highest work of separation less the cost of its two cuts, which is the potential's less what the bare slabs gain in DFT. Band edges are those of the unstrained bulk crystals in HSE06, plus any spin–orbit shift from r²SCAN in VASP, lined up by the atoms' potentials in each slab's middle, and followed to the interface along any field there.", "check_against_measurements": {"summary": "The barriers were compared with published measurements on 249 pairs, whatever face was measured and with a pair's two barriers related by its measured gap, and were 0.45 eV off for electrons and 0.53 for holes (root mean square), with the largest misses on wide gaps. Their differences between two substrates under one metal beat predicting none, though for electrons only narrowly without the gaps of over 5 eV, but those between two metals on one substrate didn't: they were 0.44 eV off against 0.38, though 70% of those measured at 0.2 eV or more had the right sign. The works were compared with those of 62 pairs, mostly from liquid drops on ceramics or glass and then raised by 28% (the median by which the solid metals' calculated surface energies exceed their liquids' measured surface tensions), and were 0.76 J/m² too high on average, most of all on nitrides, SiC and diamond, and their differences were worse than predicting none (1.04 against 0.54 J/m²). The dipole is unchecked. Where two metals' barriers were calculated to differ by 0.65 eV or more, the measured difference was typically a third of that, so a ranking of metals is the calculation's, and may not hold in real contacts. The 25 electron barriers that were calculated at 0.6 eV or less, with 1.5 eV or more for holes, were 0.5 eV too low on average. About a fifth of the library was added after this comparison: most of its magnets, ordered alloys and semimetals, every crystal of over 24 atoms, and those with Pr, Nd or a noble gas. Eleven electron barriers with those metals, seven of them Cr's, were then 0.77 eV off, or 0.43 without Cr on BN, which was 2.2 eV too low. Three more were stopped unfinished.", "properties": {"electron barrier": {"bar": "missed, with an error in a change of substrate of 0.63 eV, against a bar of 0.40 and 1.31 for predicting no change", "least_change_taken_as_resolved": "0.65 eV"}, "hole barrier": {"bar": "missed, with an error in a change of substrate of 0.80 eV, against a bar of 0.40 and 1.71 for predicting no change", "least_change_taken_as_resolved": "0.8 eV"}}, "failed": {"a barrier's change between two metals on one substrate": "an error of 0.44 eV, against a bar of 0.40 and 0.38 for predicting no change", "work of separation": "an error in a change of 1.04 J/m², against a bar of 0.45 and 0.54 for predicting no change"}}, "known_limit": "Against measurements of liquid metals on crystals with a gap, this method's works of separation did worse than predicting no change. They are those of ideal, clean faces, and can be many times the measured ones, above all on diamond, SiC and nitrides.", "warnings": ["Only those faces of La₂Si₂O₇ that have small cells were tried, so it may have one of lower energy.", "Nothing tests how far the two crystals would react in time, or whether this interface could be grown. Other faces, endings or oxygen contents can give very different values."], "caution": "Some of these results are doubtful; see the notes after them.", "substrate": {"formula": "La2Si2O7", "space_group": "P2_1/c", "lattice_lengths_A": [5.424, 8.746, 14.177], "face": "(011)", "cells_in_the_ending": 1, "outer_planes_before_relaxing": "La, La at 0.4 Å, O₂ at 0.9 Å, O₃ at 1.4 Å (the cut goes through a plane of La₂O, and leaves it partly filled, with La)", "on_the_relaxed_bare_face": "each element's outermost atom lies at a depth of 0.0 Å for La, 0.2 Å for O and 1.2 Å for Si", "hse06_gap_eV": 6.95, "r2scan_rvv10_gap_without_spin_orbit_coupling_eV": 5.57, "spin_orbit_coupling_included": true, "bare_ionisation_energy_eV": 5.21, "bare_electron_affinity_eV": -1.74}, "film": {"formula": "YB2", "space_group": "P6/mmm", "lattice_lengths_A": [3.296, 3.296, 3.86], "face": "(11-20)", "cells_in_the_ending": 1, "outer_planes_before_relaxing": "YB₂, YB₂ at 1.6 Å", "on_the_relaxed_bare_face": "each element's outermost atom lies at a depth of 0.0 Å for Y and 0.4 Å for B", "note": "The lattice lengths are the unstrained crystal's, and the bare levels the strained film's.", "bare_work_function_eV": 2.99}, "fit": "4 cells of YB₂(11-20) on 1 of La₂Si₂O₇(011), with [1-100] along [100], in 85.6 Å² and 216 atoms; the film is strained by +2.2% and −5.0% in the plane and +0.2% along its normal", "values": {"electron_barrier_eV": 2.98, "hole_barrier_eV": 3.97, "work_of_separation_J_per_m2": 1.68, "shortest_distance_across_A": 2.2, "interface_dipole_eV": 1.75}, "standard_errors": {}, "definitions": {"electron_barrier_eV": "The substrate's conduction edge less the Fermi level.", "hole_barrier_eV": "The Fermi level less the substrate's valence edge.", "work_of_separation_J_per_m2": "The energy to part the interface into two relaxed slabs, with the film still strained.", "shortest_distance_across_A": "The shortest distance between an atom of the substrate and one of the film.", "interface_dipole_eV": "How far joining raises the film's levels against the substrate's, from where a common vacuum level puts them."}, "search": ["the learned potential PET-MAD, with D3's dispersion, relaxed 32 placings, and has a work of separation of 1.81 J/m² for this one", "La₂Si₂O₇ ends, before relaxing and in one cell of its face, in La, La at 0.4 Å, O₂ at 0.9 Å, O₃ at 1.4 Å (the cut goes through a plane of La₂O, and leaves it partly filled, with La)", "YB₂ ends, before relaxing and in one cell of its face, in YB₂, YB₂ at 1.6 Å"], "other_endings": [], "bonding": "shortest distance across 2.20 Å (Y–O, the film's atom first); contacts within 1.17 times their covalent radii and 0.7 Å of both atoms' shortest: Y–O 5.8 per nm² at 2.20–2.43 Å, B–La 9.3 per nm² at 2.62–3.26 Å", "structure": {"cell_A": [[5.424, 0.0, 0.0], [-0.094, 15.782, 0.0], [0.0, 0.0, 48.0]], "symbols": "La La O O O O O La O Si O O Si O Si Si O O O La O O O O La O O O Si Si O Si O O Si O La O O O O O La La La La O O O O O La O Si O O Si O Si Si O O O La O O O O La O O O Si Si O Si O O Si O La O O O O O La La La La O O O O O La O Si O O Si O Si Si O O O La O O O O La O O O Si Si O Si O O Si O La O O O O O La La Y B B Y B B Y B B Y B B Y B B Y B B Y B B Y B B Y B B Y B B Y B B Y B B Y B B Y B B Y B B Y B B Y B B Y B B Y B B Y B B Y B B Y B B Y B B Y B B Y B B Y B B Y B B Y B B", "substrate_atoms": 132, "positions_from_the_learned_potential_A": [[4.16, 8.81, 7.41], [4.36, 2.79, 7.61], [2.6, 10.46, 7.62], [-0.06, 10.71, 7.98], [1.25, 2.45, 7.84], [4.0, 0.8, 8.23], [0.51, 7.66, 8.07], [3.93, 12.67, 8.62], [2.92, 4.25, 8.81], [1.4, 10.67, 8.72], [3.04, 7.55, 8.93], [0.16, 4.46, 8.88], [1.49, 3.54, 9.02], [5.3, 14.54, 9.29], [1.48, 7.85, 9.36], [4.06, 15.57, 9.47], [1.75, 12.05, 9.45], [2.79, 14.56, 9.61], [1.4, 9.43, 9.79], [4.2, 5.78, 10.26], [1.45, 2.93, 10.56], [1.0, 6.94, 10.59], [4.53, 12.32, 10.7], [4.27, 0.71, 10.82], [1.28, 13.65, 11.2], [3.96, 10.02, 11.78], [2.75, 4.85, 11.94], [3.74, 7.36, 12.03], [1.52, 3.78, 11.94], [4.14, 11.61, 12.09], [0.16, 4.64, 12.22], [4.21, 0.27, 12.37], [-0.08, 15.01, 12.72], [2.79, 12.22, 12.76], [3.97, 8.76, 12.77], [2.75, 15.26, 12.8], [1.4, 6.82, 12.92], [-0.04, 11.92, 13.09], [1.87, 2.88, 13.24], [4.5, 1.54, 13.33], [5.34, 8.67, 13.66], [2.75, 8.84, 13.87], [4.08, 3.81, 14.06], [1.36, 0.88, 14.22], [4.07, 13.66, 14.49], [1.35, 10.73, 14.65], [2.68, 5.7, 14.84], [0.09, 5.87, 15.05], [0.93, 13.0, 15.39], [3.55, 11.66, 15.48], [0.04, 2.62, 15.63], [4.02, 7.72, 15.79], [2.58, 15.06, 15.92], [1.45, 5.78, 15.95], [2.63, 2.32, 15.96], [-0.01, 15.32, 15.99], [1.21, 14.27, 16.34], [5.3, 9.88, 16.45], [1.28, 2.92, 16.64], [3.94, 10.74, 16.74], [1.74, 7.15, 16.75], [2.71, 9.69, 16.85], [1.45, 4.51, 16.95], [4.11, 0.99, 17.43], [1.22, 13.83, 17.9], [0.89, 2.11, 17.98], [4.54, 7.59, 18.02], [4.11, 11.64, 18.09], [1.32, 8.71, 18.56], [3.98, 5.18, 19.05], [2.71, 0.0, 19.14], [3.69, 2.54, 19.25], [1.39, 14.73, 19.25], [4.15, 6.77, 19.35], [0.03, 15.59, 19.54], [4.12, 11.21, 19.65], [5.34, 10.16, 20.0], [2.79, 7.38, 20.04], [3.97, 3.91, 20.05], [2.75, 10.42, 20.08], [1.4, 1.97, 20.2], [5.38, 7.08, 20.37], [1.78, 13.81, 20.52], [4.4, 12.47, 20.61], [5.34, 3.82, 20.94], [2.75, 3.99, 21.15], [3.98, 14.75, 21.34], [1.26, 11.81, 21.5], [4.07, 8.82, 21.77], [1.35, 5.88, 21.93], [2.68, 0.85, 22.12], [0.09, 1.02, 22.33], [0.93, 8.15, 22.67], [3.55, 6.81, 22.76], [-0.05, 13.55, 22.91], [4.02, 2.88, 23.07], [2.58, 10.21, 23.2], [1.45, 0.89, 23.21], [2.5, 13.18, 23.3], [-0.04, 10.5, 23.03], [1.14, 9.49, 23.58], [5.32, 5.06, 23.72], [1.15, 13.79, 23.99], [3.97, 5.92, 24.02], [1.74, 2.28, 23.96], [2.76, 4.83, 24.01], [1.36, 15.41, 24.23], [3.99, 11.81, 24.63], [0.76, 9.5, 25.16], [0.73, 12.99, 25.34], [4.56, 2.79, 25.37], [4.1, 6.75, 25.41], [1.36, 3.91, 25.64], [4.36, 0.37, 26.3], [2.59, 10.85, 26.5], [3.51, 13.5, 26.16], [1.36, 9.78, 26.68], [4.06, 1.97, 26.64], [0.27, 10.58, 27.65], [4.16, 6.05, 26.9], [0.12, 5.24, 27.02], [2.49, 2.18, 26.93], [4.03, 14.72, 27.03], [2.84, 5.15, 27.07], [1.58, 12.69, 27.67], [4.9, 2.3, 27.99], [1.79, 8.39, 27.27], [4.22, 7.04, 28.2], [5.34, 14.47, 27.98], [2.87, 14.82, 28.18], [1.51, 6.58, 28.44], [1.33, 0.73, 28.29], [4.29, 2.73, 40.59], [2.39, 4.71, 40.13], [0.74, 4.7, 40.13], [1.58, 2.73, 38.69], [5.15, 4.7, 38.72], [3.41, 4.7, 38.72], [4.29, 2.73, 37.09], [2.46, 4.7, 37.03], [0.67, 4.7, 37.04], [1.58, 2.73, 35.41], [5.18, 4.7, 35.41], [3.38, 4.7, 35.41], [4.28, 2.72, 33.74], [2.46, 4.69, 33.8], [0.66, 4.69, 33.8], [1.56, 2.76, 32.09], [5.14, 4.69, 32.14], [3.39, 4.7, 32.13], [4.29, 2.81, 30.09], [2.38, 4.8, 30.73], [0.72, 4.79, 30.73], [4.27, 6.68, 40.59], [2.37, 8.65, 40.13], [0.72, 8.65, 40.13], [1.56, 6.68, 38.69], [5.13, 8.65, 38.72], [3.39, 8.65, 38.72], [4.27, 6.68, 37.09], [2.44, 8.65, 37.03], [0.65, 8.65, 37.04], [1.55, 6.68, 35.41], [5.15, 8.65, 35.41], [3.36, 8.65, 35.41], [4.27, 6.68, 33.76], [2.45, 8.68, 33.8], [0.65, 8.68, 33.79], [1.55, 6.68, 32.22], [5.15, 8.65, 32.13], [3.41, 8.65, 32.11], [4.26, 6.72, 30.36], [2.37, 8.57, 30.76], [0.74, 8.58, 30.72], [4.25, 10.62, 40.59], [2.34, 12.6, 40.13], [0.7, 12.59, 40.13], [1.53, 10.62, 38.69], [5.1, 12.59, 38.72], [3.36, 12.59, 38.72], [4.24, 10.62, 37.09], [2.41, 12.59, 37.03], [0.63, 12.6, 37.04], [1.53, 10.62, 35.41], [5.13, 12.59, 35.41], [3.34, 12.59, 35.41], [4.26, 10.64, 33.68], [2.42, 12.59, 33.75], [0.64, 12.59, 33.74], [1.59, 10.61, 32.05], [5.13, 12.58, 32.02], [3.37, 12.6, 32.02], [4.56, 10.47, 29.7], [2.39, 12.54, 30.58], [0.7, 12.52, 30.58], [4.22, 14.57, 40.59], [2.41, 0.76, 40.13], [0.77, 0.76, 40.13], [1.51, 14.57, 38.69], [5.17, 0.76, 38.72], [3.43, 0.76, 38.72], [4.22, 14.57, 37.09], [2.48, 0.76, 37.03], [0.7, 0.76, 37.04], [1.51, 14.57, 35.41], [5.2, 0.76, 35.41], [3.41, 0.76, 35.41], [4.22, 14.55, 33.72], [2.47, 0.75, 33.79], [0.68, 0.76, 33.8], [1.5, 14.55, 32.04], [5.17, 0.77, 32.18], [3.4, 0.76, 32.14], [4.17, 14.52, 30.1], [2.43, 0.83, 30.73], [0.68, 0.79, 30.77]], "relaxed_positions_A": [[4.16, 8.81, 7.41], [4.36, 2.79, 7.61], [2.6, 10.46, 7.62], [-0.06, 10.71, 7.98], [1.25, 2.45, 7.84], [4.0, 0.8, 8.23], [0.51, 7.66, 8.07], [3.93, 12.67, 8.62], [2.92, 4.25, 8.81], [1.4, 10.67, 8.72], [3.04, 7.55, 8.93], [0.16, 4.46, 8.88], [1.49, 3.54, 9.02], [5.3, 14.54, 9.29], [1.48, 7.85, 9.36], [4.06, 15.57, 9.47], [1.75, 12.05, 9.45], [2.79, 14.56, 9.61], [1.4, 9.43, 9.79], [4.2, 5.78, 10.26], [1.45, 2.93, 10.56], [1.0, 6.94, 10.59], [4.53, 12.32, 10.7], [4.27, 0.71, 10.82], [1.28, 13.65, 11.2], [3.96, 10.02, 11.78], [2.75, 4.85, 11.94], [3.74, 7.36, 12.03], [1.52, 3.78, 11.94], [4.14, 11.61, 12.09], [0.16, 4.64, 12.22], [4.21, 0.27, 12.37], [-0.08, 15.01, 12.72], [2.79, 12.22, 12.76], [3.97, 8.76, 12.77], [2.75, 15.26, 12.8], [1.4, 6.82, 12.92], [-0.04, 11.92, 13.09], [1.87, 2.88, 13.24], [4.5, 1.54, 13.33], [5.34, 8.67, 13.66], [2.75, 8.84, 13.87], [4.08, 3.81, 14.06], [1.36, 0.88, 14.22], [4.07, 13.66, 14.49], [1.35, 10.73, 14.65], [2.68, 5.7, 14.84], [0.09, 5.87, 15.05], [0.93, 13.0, 15.39], [3.55, 11.66, 15.48], [0.04, 2.62, 15.63], [4.02, 7.72, 15.79], [2.58, 15.06, 15.92], [1.45, 5.78, 15.95], [2.63, 2.32, 15.96], [-0.01, 15.32, 15.99], [1.21, 14.27, 16.34], [5.3, 9.88, 16.45], [1.28, 2.92, 16.64], [3.94, 10.74, 16.74], [1.74, 7.15, 16.75], [2.71, 9.69, 16.85], [1.45, 4.51, 16.95], [4.11, 0.99, 17.43], [1.22, 13.83, 17.9], [0.89, 2.11, 17.98], [4.54, 7.59, 18.02], [4.11, 11.64, 18.09], [1.32, 8.71, 18.56], [3.98, 5.18, 19.05], [2.71, 0.0, 19.14], [3.69, 2.54, 19.25], [1.39, 14.73, 19.25], [4.15, 6.77, 19.35], [0.03, 15.59, 19.54], [4.12, 11.21, 19.65], [5.34, 10.16, 20.0], [2.79, 7.38, 20.04], [3.97, 3.91, 20.05], [2.75, 10.42, 20.08], [1.4, 1.97, 20.2], [5.38, 7.08, 20.37], [1.78, 13.81, 20.52], [4.4, 12.47, 20.61], [5.34, 3.82, 20.94], [2.75, 3.99, 21.15], [3.98, 14.75, 21.34], [1.26, 11.81, 21.5], [4.07, 8.82, 21.77], [1.35, 5.88, 21.93], [2.68, 0.85, 22.12], [0.09, 1.02, 22.33], [0.93, 8.15, 22.67], [3.55, 6.81, 22.76], [-0.05, 13.55, 22.91], [4.02, 2.88, 23.07], [2.58, 10.21, 23.2], [1.45, 0.89, 23.21], [2.5, 13.18, 23.3], [-0.04, 10.5, 23.04], [1.15, 9.49, 23.59], [5.33, 5.07, 23.74], [1.15, 13.8, 23.99], [3.96, 5.93, 24.03], [1.74, 2.29, 23.95], [2.76, 4.83, 24.01], [1.36, 15.41, 24.24], [3.99, 11.82, 24.63], [0.78, 9.46, 25.17], [0.74, 12.99, 25.34], [4.56, 2.77, 25.37], [4.06, 6.78, 25.41], [1.36, 3.91, 25.64], [4.4, 0.37, 26.38], [2.61, 10.85, 26.49], [3.49, 13.53, 26.18], [1.39, 9.77, 26.68], [4.06, 1.98, 26.66], [0.28, 10.57, 27.65], [4.14, 6.08, 26.9], [0.11, 5.29, 26.98], [2.48, 2.16, 26.93], [4.02, 14.71, 27.08], [2.84, 5.16, 27.08], [1.58, 12.69, 27.63], [4.89, 2.35, 28.01], [1.83, 8.39, 27.3], [4.21, 7.05, 28.23], [5.34, 14.43, 28.01], [2.88, 14.83, 28.25], [1.49, 6.57, 28.42], [1.27, 0.72, 28.24], [4.31, 2.7, 40.64], [2.41, 4.68, 40.17], [0.76, 4.67, 40.18], [1.6, 2.7, 38.73], [5.17, 4.67, 38.77], [3.43, 4.67, 38.77], [4.31, 2.7, 37.14], [2.48, 4.67, 37.08], [0.69, 4.67, 37.08], [1.59, 2.7, 35.46], [5.19, 4.67, 35.46], [3.4, 4.67, 35.46], [4.29, 2.68, 33.79], [2.47, 4.66, 33.86], [0.68, 4.66, 33.85], [1.58, 2.72, 32.18], [5.15, 4.67, 32.21], [3.42, 4.68, 32.2], [4.32, 2.76, 30.15], [2.37, 4.73, 30.82], [0.75, 4.73, 30.8], [4.29, 6.65, 40.64], [2.38, 8.62, 40.17], [0.74, 8.61, 40.18], [1.57, 6.64, 38.73], [5.14, 8.62, 38.77], [3.4, 8.61, 38.77], [4.28, 6.64, 37.14], [2.45, 8.62, 37.08], [0.67, 8.62, 37.08], [1.57, 6.64, 35.46], [5.17, 8.62, 35.46], [3.38, 8.62, 35.46], [4.28, 6.65, 33.81], [2.45, 8.64, 33.86], [0.67, 8.64, 33.84], [1.56, 6.64, 32.26], [5.17, 8.6, 32.21], [3.43, 8.59, 32.16], [4.27, 6.68, 30.4], [2.37, 8.56, 30.84], [0.77, 8.57, 30.78], [4.26, 10.59, 40.64], [2.36, 12.57, 40.17], [0.71, 12.56, 40.18], [1.55, 10.59, 38.73], [5.12, 12.56, 38.77], [3.38, 12.56, 38.77], [4.26, 10.59, 37.14], [2.43, 12.56, 37.08], [0.64, 12.56, 37.08], [1.55, 10.59, 35.46], [5.15, 12.56, 35.46], [3.35, 12.56, 35.46], [4.27, 10.61, 33.75], [2.43, 12.56, 33.81], [0.65, 12.56, 33.8], [1.6, 10.58, 32.12], [5.14, 12.56, 32.12], [3.39, 12.59, 32.1], [4.6, 10.44, 29.69], [2.37, 12.53, 30.69], [0.73, 12.5, 30.66], [4.24, 14.54, 40.64], [2.43, 0.73, 40.17], [0.78, 0.72, 40.18], [1.53, 14.53, 38.73], [5.19, 0.72, 38.77], [3.45, 0.72, 38.77], [4.24, 14.53, 37.14], [2.5, 0.72, 37.08], [0.71, 0.73, 37.08], [1.52, 14.53, 35.46], [5.22, 0.72, 35.46], [3.42, 0.73, 35.46], [4.23, 14.52, 33.77], [2.48, 0.72, 33.86], [0.69, 0.72, 33.84], [1.51, 14.52, 32.14], [5.18, 0.73, 32.25], [3.43, 0.73, 32.17], [4.21, 14.49, 30.15], [2.38, 0.77, 30.84], [0.7, 0.73, 30.79]], "largest_force_eV_per_A": 0.023}, "notes_on_the_results": {"warnings": ["The slab of La₂Si₂O₇ carries a field, by which its levels are put 0.19 eV lower at the interface than in its middle. The values are less sure for that.", "Alone, the slab of La₂Si₂O₇ has states deep in its gap, as a face that isn't fully reconstructed does. Its bare levels, the dipole and the work may therefore be far from a real surface's, and so may the line-up where the crystals hardly bond."]}, "run_times": ["structure search with the learned potential PET-MAD and D3 (216 atoms): 567 s on 16 vCPUs (Intel Xeon).", "r²SCAN+rVV10 potentials and edges of a bulk crystal in our DFT code (44 atoms): 11 s on 16 vCPUs (AMD EPYC).", "HSE06 band edges of a bulk crystal in our DFT code (44 atoms): 19 s on 60 vCPUs (AMD EPYC).", "r²SCAN+rVV10 relaxation of a slab in our DFT code, 3 runs (84 to 216 atoms): 159 to 3,239 s each on 16 vCPUs (AMD EPYC, Intel Xeon).", "r²SCAN+rVV10 single point of a slab in our DFT code, 3 runs (84 to 216 atoms): 36 to 870 s each on 16 vCPUs (Intel Xeon)."]}